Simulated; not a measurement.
{"formula": "Sc8PtCu2", "space_group": "C2/m", "property": "orbital make-up of the electronic states", "method": {"name": "r²SCAN, with Löwdin's projections of the states", "program": "our DFT code", "known_error": "In our tests on 61 crystals, our DFT code and VASP agreed within 0.05 eV on a centre and 1 point on a share nine times in ten, but another choice of orbitals often changes a share by 10 to 60% of itself, and typically moves a centre by 0.1 eV, or by 0.3 for an early metal's d and 0.7 for a metal's p."}, "notes": ["Our DFT code projects the states on free atoms' orbitals, made orthogonal by Löwdin's method, and our own script averages over energy, so counts and shares are approximate.", "A shell's centre is the mean energy of the middle 80% of its filled states, over all its element's atoms, and its marks are the means around their 10% and 90% points. Its count includes its share of the bonds, so a formally empty shell has one too.", "Energies are from the Fermi level, and states are counted down to −12 eV, or −17 for Sc 3d. A shell may have gaps between its marks, so its centre is a mean and needn't be a level. Weight in a distant band can pull a mark far out, and the centre too.", "Densities of states are of both spins, and are converged to about 5%, except beside narrow peaks and in dips. Those at the Fermi level are averaged over about 0.1 eV, so beside a steep edge they take in its tail.", "The rest of the states lies in shells that aren't named, such as most elements' outer s, or in no orbital, as between the atoms. Most metals' empty p shells aren't projected on, so their neighbours' counts and shares take in part of that weight.", "The d shell of Sc is wide enough to take in part of the neighbours' states, so its weight in the filled states and at the Fermi level can be too high.", "These states are calculated without spin–orbit coupling, which would split Pt 5d.", "The remaining notes are on the crystal's structure and ground state.", "r²SCAN can give a metal moments that are too large, or that the real one lacks, and can choose the wrong order."], "caution": "The crystal's structure or ground state is in some doubt; see the notes after the results.", "structure": {"cell": {"a": 15.925, "b": 4.735, "c": 6.305, "beta": 108.71}, "sites": [["Sc", "4i", 0.0932, 0, 0.4512], ["Sc", "4i", 0.1705, 0, 0.9766], ["Sc", "4i", 0.3036, 0, 0.6864], ["Sc", "4i", 0.4694, 0, 0.2177], ["Pt", "2a", 0, 0, 0], ["Cu", "4i", 0.3186, 0, 0.2934]], "relaxed_in": "r²SCAN", "starting_structure": "a guess, made by putting other elements into a known structure and scaling its cell"}, "values": {"filled_shells": {"Sc 3d": {"electrons_per_atom": 1.9, "centre_eV": -1.45, "lower_mark_eV": -4.0, "upper_mark_eV": -0.3}, "Pt 5d": {"electrons_per_atom": 8.9, "centre_eV": -4.12, "lower_mark_eV": -4.4, "upper_mark_eV": -3.7}, "Cu 3d": {"electrons_per_atom": 9.6, "centre_eV": -3.57, "lower_mark_eV": -3.7, "upper_mark_eV": -3.4}}, "states_at_the_fermi_level_per_eV_per_atom": 0.5, "mean_states_per_eV_per_atom_in_ranges_from_the_fermi_level": {"−1.5 to 0 eV": 0.8, "−0.3 to 0 eV": 0.53, "0 to 0.3 eV": 0.59, "0 to 1.5 eV": 1.35}, "shares_at_the_fermi_level_percent": {"Sc 3d": 79, "Pt 5d": 3, "Cu 3d": 2, "the rest": 17}, "states_at_the_fermi_level_per_eV_per_atom_of_its_element": {"Sc 3d": 0.55, "Pt 5d": 0.16, "Cu 3d": 0.053}}, "ground_state": {"method": "r²SCAN", "program": "our DFT code", "energy_above_hull_meV_per_atom": 16, "magnetic_order": "antiferromagnetic", "kind_of_order_is_decided_in_this_method": false}, "notes_on_the_results": {"notes": ["Within 1.5 eV of the Fermi level the density of states, per eV and atom and averaged over about 0.1 eV, is highest (1.96) at +1.05 eV. Within 1.5 eV of the Fermi level it is lowest (0.41) at the lower end of that range.", "The remaining notes are on the crystal's structure and ground state.", "The magnetic order is undecided, since the lowest states are too close to rank with confidence."]}, "run_times": {"this_property": ["Our DFT code, r²SCAN single point with density of states (22 atoms, 144 k-points, 770-point k-mesh for the density of states, spin-polarised): 4.6 min on 16 vCPUs (AMD EPYC)."]}}